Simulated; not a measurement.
{"material": "LuIr3B2", "structure_type": "space group P6/mmm", "space_group": "P6/mmm (191)", "method": "Plane-wave PAW DFT, on a perfect, fully ordered crystal. r²SCAN, PBEsol and RPBE each relaxed it at 0 K within its space group, and searched its primitive cell for a lower electronic or magnetic state. Each keeps its own lattice. The main method is r²SCAN, whose lattice and moments any further method takes, with no such search. Spin–orbit coupling is left out unless it's named. The values are thermal means at 295 K over the interpolated bands' Fermi surface, of both spins. ρλ is the resistivity times the mean free path if every state has the same path, and at equal specularity and reflection a lower one usually means that walls and grain boundaries cost less. Its mean is that of the mean conductivity. The ballistic conductance is per area of the named plane. Sheets are counted in the double-zone scheme where the space group sticks bands together. These values have no lab check of their own.", "conventional_cell_by_method": {"r²SCAN": {"a_A": 5.4147, "c_A": 3.1112}, "PBEsol": {"a_A": 5.3805, "c_A": 3.1146}, "RPBE": {"a_A": 5.4612, "c_A": 3.1571}}, "primitive_cell_in_r²SCAN": {"vectors_A": [[5.4147, 0.0, 0.0], [-2.7074, 4.6893, 0.0], [0.0, 0.0, 3.1112]], "fractional_sites": [["Lu", 0.0, 0.0, 0.0], ["Ir", 0.5, 0.0, 0.5], ["Ir", 0.0, 0.5, 0.5], ["Ir", 0.5, 0.5, 0.5], ["B", 0.3333, 0.6667, 0.0], ["B", 0.6667, 0.3333, 0.0]]}, "doubts": ["Some of these results are doubtful; see the notes after them."], "by_method": {"r²SCAN": {"rho_lambda_1e-16_ohm_m2": {"along a": 25.1, "along c": 8.89, "mean": 15.6}, "ballistic_conductance_1e15_S_m2": {"(0001)": 0.663, "(10-10)": 0.341, "(11-20)": 0.343, "(10-11)": 0.605, "mean over all planes": 0.48}, "area_of_both_spins_per_A2": 19.6, "mean_speed_1e5_m_s": 6.16, "states_per_eV_and_atom": 0.291}, "PBEsol": {"rho_lambda_1e-16_ohm_m2": {"along a": 26.8, "along c": 7.93, "mean": 14.9}, "ballistic_conductance_1e15_S_m2": {"(0001)": 0.728, "(10-10)": 0.33, "(11-20)": 0.332, "(10-11)": 0.653, "mean over all planes": 0.502}, "area_of_both_spins_per_A2": 20.5, "mean_speed_1e5_m_s": 6.18, "states_per_eV_and_atom": 0.303}, "RPBE": {"rho_lambda_1e-16_ohm_m2": {"along a": 27.9, "along c": 8.02, "mean": 15.3}, "ballistic_conductance_1e15_S_m2": {"(0001)": 0.717, "(10-10)": 0.317, "(11-20)": 0.32, "(10-11)": 0.642, "mean over all planes": 0.491}, "area_of_both_spins_per_A2": 20.0, "mean_speed_1e5_m_s": 5.96, "states_per_eV_and_atom": 0.322}, "r²SCAN with spin–orbit coupling": {"rho_lambda_1e-16_ohm_m2": {"along a": 26.9, "along c": 9.38, "mean": 16.6}, "ballistic_conductance_1e15_S_m2": {"(0001)": 0.629, "(10-10)": 0.319, "(11-20)": 0.319, "(10-11)": 0.571, "mean over all planes": 0.452}, "area_of_both_spins_per_A2": 18.4, "mean_speed_1e5_m_s": 5.6, "states_per_eV_and_atom": 0.312}, "LAK": {"rho_lambda_1e-16_ohm_m2": {"along a": 24.7, "along c": 9.94, "mean": 16.5}, "ballistic_conductance_1e15_S_m2": {"(0001)": 0.606, "(10-10)": 0.34, "(11-20)": 0.342, "(10-11)": 0.558, "mean over all planes": 0.454}, "area_of_both_spins_per_A2": 18.5, "mean_speed_1e5_m_s": 6.05, "states_per_eV_and_atom": 0.274}, "TASK": {"rho_lambda_1e-16_ohm_m2": {"along a": 25.2, "along c": 8.42, "mean": 15.1}, "ballistic_conductance_1e15_S_m2": {"(0001)": 0.695, "(10-10)": 0.341, "(11-20)": 0.343, "(10-11)": 0.631, "mean over all planes": 0.495}, "area_of_both_spins_per_A2": 20.2, "mean_speed_1e5_m_s": 6.67, "states_per_eV_and_atom": 0.278}, "HSE06": {"rho_lambda_1e-16_ohm_m2": {"along a": 26.1, "along c": 12.2, "mean": 18.9}, "ballistic_conductance_1e15_S_m2": {"(0001)": 0.509, "(10-10)": 0.316, "(11-20)": 0.317, "(10-11)": 0.473, "mean over all planes": 0.397}, "area_of_both_spins_per_A2": 16.2, "mean_speed_1e5_m_s": 6.8, "states_per_eV_and_atom": 0.21}}, "mean_rho_lambda": {"range_across_methods_as_percent_of_their_mean": 25.0, "over_copper's_in_the_same_functional": {"r²SCAN": 2.38, "PBEsol": 2.29, "RPBE": 2.21, "r²SCAN with spin–orbit coupling": 2.52, "LAK": 2.5, "TASK": 2.3, "HSE06": 2.87}}, "sheets_in_r²SCAN_at_0_K_with_at_least_1_percent_of_the_area": [{"copies": 1, "form": "open", "percent_of_the_area": 25.0, "mean_speed_1e5_m_s": 6.17}, {"copies": 1, "form": "closed, around electrons", "percent_of_the_area": 15.0, "mean_speed_1e5_m_s": 6.13}, {"copies": 6, "form": "closed, around holes", "percent_of_the_area": 50.0, "mean_speed_1e5_m_s": 6.24}, {"copies": 2, "form": "closed, around electrons", "percent_of_the_area": 9.3, "mean_speed_1e5_m_s": 4.7}], "percent_of_the_projected_states_within_0.1_eV_of_the_Fermi_level_in_r²SCAN": {"Lu s": 3, "Lu d": 11, "Ir s": 4, "Ir p": 3, "Ir d": 60, "B s": 3, "B p": 15}, "notes_on_the_results": {"doubts": ["In r²SCAN, PBEsol and RPBE the program warned that its phonons hadn't converged with their meshes.", "Its lattice has imaginary harmonic phonons at 295 K in r²SCAN, PBEsol and r²SCAN with spin–orbit coupling, of up to 2.6i meV. Whether the real crystal keeps this structure wasn't calculated."]}, "run_times": ["r²SCAN relaxation of the crystal, with a search for lower electronic states, in the DFT code (6 atoms): 55 s on 32 vCPUs (AMD EPYC).", "PBEsol relaxation of the crystal, with a search for lower electronic states, in the DFT code (6 atoms): 59 s on 32 vCPUs (Intel Xeon).", "RPBE relaxation of the crystal, with a search for lower electronic states, in the DFT code (6 atoms): 40 s on 32 vCPUs (AMD EPYC 9755).", "r²SCAN Fermi surface, in the DFT code (6 atoms): 27 s on 16 vCPUs (Intel Xeon Platinum 8488C).", "PBEsol Fermi surface, in the DFT code (6 atoms): 14 s on 16 vCPUs (AMD EPYC 9755).", "RPBE Fermi surface, in the DFT code (6 atoms): 11 s on 16 vCPUs (Intel Xeon 6975P-C).", "r²SCAN with spin–orbit coupling Fermi surface, in the DFT code (6 atoms): 59 s on 16 vCPUs (AMD EPYC 9755).", "LAK Fermi surface, in the DFT code (6 atoms): 17 s on 16 vCPUs (AMD EPYC 9755).", "TASK Fermi surface, in the DFT code (6 atoms): 25 s on 16 vCPUs (AMD EPYC 9755).", "HSE06 Fermi surface, in the DFT code (6 atoms): 42 s on 16 vCPUs (AMD EPYC 9755)."]}